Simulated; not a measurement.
{"formula": "Tl2ScP2S7", "space_group": "C2", "property": "Bader charges", "method": {"name": "r²SCAN+rVV10, with Bader's analysis of the density", "program": "our DFT code", "known_error": "In our tests on over 100 crystals, our DFT code's and VASP's mean charges of an element differed by 0.01 e in the median, and by about 0.3 e at most, in perchlorates, where our DFT code's match a calculation with all the electrons."}, "notes": ["Sites are numbered by element in the order of the structure's list, and are given only where an element's atoms differ by 0.05 e or more.", "A Bader charge is not an oxidation state: in a salt it's usually smaller, and in an alloy it also counts how the atoms share the space.", "Our own script averages the atoms' charges, and gives any maximum of the density on a bond between two like atoms of a non-metal or metalloid to those atoms.", "The values leave out spin–orbit coupling.", "The remaining notes are on the crystal's structure and ground state.", "The gap in r²SCAN+rVV10 is typically 20 to 30% too narrow, by our tests."], "values": {"mean_charges_e": {"Tl": 0.69, "Sc": 1.88, "P": 1.53, "S": -0.9}, "charges_of_unlike_sites_e": {"P1": 1.46, "P2": 1.61, "S1": -0.93, "S2": -0.9, "S3": -0.91, "S4": -0.88, "S5": -0.86, "S6": -0.93, "S7": -0.9}, "mean_basin_volumes_Å3": {"Tl": 31.9, "Sc": 10.7, "P": 10.0, "S": 27.7}}, "structure": {"cell": {"a": 20.659, "b": 6.536, "c": 9.1, "beta": 110.01}, "sites": [["Tl", "4c", 0.0123, 0, 0.2608], ["Tl", "4c", 0.1877, 0.4974, 0.3202], ["Sc", "4c", 0.1626, 0.5213, 0.8432], ["P", "4c", 0.0519, 0.4989, 0.4885], ["P", "4c", 0.1682, 0.9867, 0.0497], ["S", "4c", 0.0339, 0.4928, 0.2592], ["S", "4c", 0.1003, 0.7539, 0.6016], ["S", "4c", 0.1038, 0.2576, 0.614], ["S", "4c", 0.1034, 0.7415, 0.0124], ["S", "4c", 0.1099, 0.2464, 0.9993], ["S", "4c", 0.2265, 0.9337, 0.9108], ["S", "4c", 0.2364, 0.9937, 0.2727]], "relaxed_in": "r²SCAN+rVV10", "starting_structure": "a guess, made by putting other elements into another crystal's structure, and relaxing or resizing it with learned potentials"}, "ground_state": {"method": "r²SCAN+rVV10", "program": "our DFT code", "energy_above_hull_meV_per_atom": 0, "magnetic_order": "none"}, "run_times": {"this_property": ["Our DFT code, r²SCAN+rVV10 single point with Bader charges (24 atoms, 64 k-points): 29 s on 16 vCPUs (Intel Xeon)."]}}